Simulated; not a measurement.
{"reaction": "Ti(CH3)Cl3 + SiH3N(CH3)2 → Ti(N(CH3)2)(CH3)Cl2 + SiH3Cl", "what": "Exchange of ligands in the gas: Cl on Ti changes places with N(CH3)2 on the Si of SiH3N(CH3)2.", "about": "One reaction of two uncharged molecules in the gas. The first is a precursor for atomic layer or chemical vapour deposition, a fragment of one or the product of its earlier exchanges, and the other a co-reactant, etchant, by-product or radical that it may meet. Such reactions run where doses overlap, and are only analogues of those on a surface. The reaction was listed by rule, so the same pair may react faster in another way, and its molecules may never have been made. Each is taken as a monomer, though some, such as BH3 and many of Al's, dimerise. Formulas show which atoms are joined, and no multiple bonds.", "method": {"program": "PySCF 2.15.1, in Gaussian basis sets with density fitting. Elements beyond Kr have scalar-relativistic core potentials, and lighter ones no relativity.", "search": "The learned potential OrbMol-v2 searched each molecule's shapes, conformers and spins. It sought the path from random guesses with the bonds half made, and by drawing the free molecules together, and followed each saddle down on both sides. Isomers of one complex are taken to interconvert freely.", "structures": "The lowest few forms of each molecule and the lowest path's saddles were relaxed in ωB97X-D3(BJ), in def2-TZVP with def2-SVP on C and H. So were that path's intermediates, and the reactants' complex and the deepest one where the potential binds them by over 34 kJ/mol, in one whole spin. That functional also gave the harmonic vibrations (by finite differences), the dipoles, the Mayer bond orders and the Hirshfeld charges, whose free atoms are spherical, spin-restricted Hartree–Fock ones.", "energies": "Single points on those structures in def2-TZVPD, with no counterpoise correction. ωB97M-V is the main method, and each molecule has the spin that is lowest in it. Open shells are unrestricted, and so is a singlet saddle, pair's complex or molecule with a partly filled d shell, where ωB97X-D3(BJ) finds that lower. Those states were tested for stability only in that functional, from which the others start. The d⁰ molecules of Cr, Ru and Os were tested too, unless a doubt says otherwise, but are taken as open shells only where all four functionals prefer that by 8 kJ/mol or more, since exact exchange favours it. Other singlet molecules are restricted and untested. r²SCAN has no exact exchange, and usually puts barriers too low. Spin–orbit coupling is left out, but for the levels of free O, OH and halogen atoms, which are from separate first-order PBE0 runs in our DFT code.", "CCSD(T)": "On restricted Hartree–Fock orbitals with a frozen core, in def2-TZVPP, plus MP2's change on going to def2-QZVPP. It isn't extrapolated to a complete basis. Transition metals' outer s and p shells, and the d shells of Ga to Br and In to I, are correlated in these valence bases with no counterpoise correction, which overbinds their saddles and complexes (by up to 26 kJ/mol, or 39%, in a few tests in MP2).", "thermal_terms": "Ideal gases at 1 bar, of rigid rotors with unscaled harmonic vibrations, each in one conformer. The entropy of modes under about 100 cm⁻¹ is damped by Grimme's formula. All the methods share these terms.", "rates": "Transition-state theory from the free reactants over each saddle, with Eckart's tunnelling. That is in series with their meeting, as hard spheres 5 Å across, and with the products' parting, by detailed balance with such a meeting (or for a single product, with its falling apart at kT/h). They're forward rates, in the limit of high pressure, with any complex in a steady state. An error of 10 kJ/mol changes one eightfold at 300 °C. The shared entropies' error can be tenfold too, and isn't in the spread."}, "known_errors": ["Against measurements on small molecules, ωB97M-V missed three of our five marks. Its reaction enthalpies are off by 7 kJ/mol on average (8%) in 27 cases with no transition metal, which passed, and by 20 (24%) in 14 with one, which missed. Its 16 rates of abstraction are off threefold on average, which passed. Its 12 other rates are off twentyfold, and their changes between like cases by 106%, which missed. The worst are its only two of transition metals: Ti(NMe2)4 with NH3 is ten million times too slow, for no known reason, and Fe(CO)4 with H2, which changes spin, 20,000 times too fast. Its 20 activation energies are off by 7 kJ/mol (42%), which missed. In that order CCSD(T), which lacks that Ti case, is off by 6%, 16%, elevenfold, eightfold and 21%. Four more cases have no calculated rate. Nearly all the rates are of silanes and germanes, and none is of Mo, W, Ru, Rh or Ir, nor of an exchange between centres, a silylation, an addition to an oxo or a transfer of O.", "In 47 random cases with a rate, most of them small, a separate search from other random starts gave one over ten times higher in 1 (2%), by 300,000 times, and over ten times lower in 2.", "DFT refines only the potential's lowest saddle for a stage, unless that fails. "], "molecules": {"Ti(CH3)Cl3": {"spin": "singlet", "reacting_bonds": ["Ti–Cl 2.17 Å, order 1.15"], "dipole_D": 1.74, "symmetry_number": 3}, "SiH3N(CH3)2": {"spin": "singlet", "reacting_bonds": ["Si–N 1.72 Å, order 1.11"], "charges_e": ["Si +0.34"], "dipole_D": 1.06, "symmetry_number": 1}, "Ti(N(CH3)2)(CH3)Cl2": {"spin": "singlet", "reacting_bonds": ["Ti–N 1.83 Å, order 1.17"], "dipole_D": 3.93, "symmetry_number": 1}, "SiH3Cl": {"spin": "singlet", "reacting_bonds": ["Si–Cl 2.05 Å, order 1.13"], "charges_e": ["Si +0.34"], "dipole_D": 1.34, "symmetry_number": 3}}, "reaction_enthalpy_at_298_K_kJ_mol": {"ωB97M-V": 7.0, "PW6B95-D3(BJ)": 7.2, "PBE0-D3(BJ)": 5.5, "r²SCAN-D4": 7.2, "CCSD(T)": 0.3, "range": "6.9 kJ/mol, of values near zero", "signs": "too near zero to tell"}, "of_which_zero_point_kJ_mol": -0.9, "reaction_entropy_at_298_K_J_mol_K": 0.3, "ωB97M-V_reaction_free_energy_at_1_bar_kJ_mol": {"100 °C": 7.2, "200 °C": 7.6, "300 °C": 8.2, "400 °C": 8.7}, "paths": [{"whole_spin": "singlet", "tries": 152, "path": "The lowest found. A lower one may exist.", "stages": [{"saddle_between": "the reactants' complex and the products' complex, by descents on the potential, whose saddle is like this one", "imaginary_mode_cm-1": "112i", "enthalpy_over_the_free_reactants_at_298_K_kJ_mol": {"ωB97M-V": 31.0, "PW6B95-D3(BJ)": 26.5, "PBE0-D3(BJ)": 27.0, "r²SCAN-D4": 32.3, "range": "5.8 kJ/mol, 20% of their mean size", "signs": "agree"}, "of_which_zero_point_kJ_mol": 7.5, "entropy_at_298_K_J_mol_K": -199.5, "parting": ["Ti–Cl 2.63 Å, order 0.41", "Si–N 2.29 Å, order 0.33"], "forming": ["Ti–N 1.95 Å, order 0.83", "Si–Cl 2.15 Å, order 0.85"], "charge_on_the_first_reactants_atoms_e": -0.06, "structure_Å": "Ti 0.00 0.00 0.00; C 0.77 -0.14 -1.90; H 0.03 0.19 -2.64; H 1.06 -1.18 -2.08; H 1.66 0.51 -1.96; Cl -0.85 2.28 -0.98; Cl -2.07 -0.74 0.15; Cl 1.27 -1.61 0.83; C 1.82 1.95 1.00; H 2.64 1.23 1.15; H 1.84 2.30 -0.05; H 2.00 2.83 1.64; N 0.52 1.34 1.31; C 0.44 0.93 2.71; H 0.38 1.82 3.36; H -0.46 0.32 2.87; H 1.32 0.33 3.00; Si -1.12 2.93 1.05; H -0.04 3.73 1.67; H -1.89 1.99 1.89; H -2.12 3.97 0.68"}], "lowest_complexes_found": [{"what": "the reactants' complex", "enthalpy_over_the_free_reactants_at_298_K_kJ_mol": {"ωB97M-V": -44.3, "PW6B95-D3(BJ)": -41.7, "PBE0-D3(BJ)": -39.0, "r²SCAN-D4": -33.3, "range": "11.0 kJ/mol, 28% of their mean size", "signs": "agree"}, "entropy_at_298_K_J_mol_K": -187.2, "parting": ["Ti–Cl 2.22 Å, order 1.05", "Si–N 1.78 Å, order 0.88"], "forming": ["Ti–N 2.45 Å, order 0.24", "Si–Cl 3.30 Å, order 0.03"], "charge_on_the_first_reactants_atoms_e": -0.12}]}], "rates": {"°C": [100, 200, 300, 400], "log10_rate_constant_cm3_per_molecule_and_s": {"ωB97M-V": [-21.2, -20.1, -19.4, -18.8], "PW6B95-D3(BJ)": [-20.6, -19.6, -19.0, -18.5], "PBE0-D3(BJ)": [-20.6, -19.7, -19.0, -18.5], "r²SCAN-D4": [-21.4, -20.3, -19.5, -18.9], "range": [0.8, 0.7, 0.5, 0.4]}, "ωB97M-V_log10_chance_per_collision": [-11.7, -10.7, -10.0, -9.5], "ωB97M-V_limited_at_300_°C_by": "a saddle", "ωB97M-V_tunnelling_factor_at_the_highest_saddle": [1.0, 1.0, 1.0, 1.0]}, "run_times": ["search over shapes, conformers and spins, with the learned potential OrbMol-v2, 4 runs (5 to 16 atoms): 12 to 63 s each on 4 vCPUs (AMD EPYC, Intel Xeon).", "ωB97X-D3(BJ) relaxations and vibrations, and single points in four functionals, in PySCF, 2 runs (8 to 16 atoms): 237 to 984 s each on 8 vCPUs (AMD EPYC).", "ωB97X-D3(BJ) relaxations and vibrations, and single points in four functionals, in PySCF, 2 runs (5 to 13 atoms): 37 to 245 s each on 4 vCPUs (AMD EPYC).", "search for a reaction's path, with the learned potential OrbMol-v2, 2 runs (21 atoms): 649 to 797 s each on 16 vCPUs (AMD EPYC).", "ωB97X-D3(BJ) saddle search and vibrations, and single points in four functionals, in PySCF (21 atoms): 1,624 s on 16 vCPUs (AMD EPYC).", "ωB97X-D3(BJ) relaxation of a complex, its vibrations, and single points in four functionals, in PySCF (21 atoms): 2,048 s on 16 vCPUs (AMD EPYC).", "CCSD(T) in a triple-zeta basis, and MP2 in that and a quadruple-zeta one, in PySCF, 2 runs (8 to 13 atoms): 349 to 796 s each on 8 vCPUs (AMD EPYC).", "CCSD(T) in a triple-zeta basis, and MP2 in that and a quadruple-zeta one, in PySCF (16 atoms): 3,311 s on 32 vCPUs (AMD EPYC).", "CCSD(T) in a triple-zeta basis, and MP2 in that and a quadruple-zeta one, in PySCF (5 atoms): 24 s on 4 vCPUs (AMD EPYC)."]}